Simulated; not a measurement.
{"property": "ideal shear strength", "host": "Ti", "host_structure": "hcp", "load": "shear on (0 0 0 1) along [1 -1 0 0]", "series": ["Ideal strengths of hcp Ti", "The ideal strength of hcp crystals in shear on (0 0 0 1) along [1 -1 0 0]"], "definition": "The crystal's (0 0 0 1) planes, whose normal is z, are sheared evenly towards [1 -1 0 0], which is x, with its atoms and the other five stresses relaxed. The ideal strength is the first peak of the true stress against the engineering strain, along a path that keeps the cell's periodicity and the symmetry that the load leaves. It is an upper bound for a crystal with no defects, and real ones usually fail far below it.", "method": "r²SCAN, PBEsol and RPBE each relaxed the crystal and followed its own path, in VASP 6.6.1 (a patched build), in a cell of 2 atoms with 12,288 k-points and Methfessel–Paxton smearing of 0.16 eV. All values are from plane waves to 600 eV and the PAW dataset Ti_sv_GW. Stresses were corrected for the basis's Pulay stress. An optimiser of ours relaxed whatever the load's symmetry leaves free, until what was left should change the stress by about 1% or 0.02 GPa, though a point, even the peak, can be some 6% high where the crystal is about to give way. The highest point was then nudged, within that symmetry, and relaxed again more tightly. A fall of under 2% or 0.12 GPa isn't counted as a peak. The peak is the highest calculated point, so its strain can be off by half a step, and its stress can be about 2% low. The runs had no spin, and at the highest stress a start from parallel moments found no lower state. There is no spin–orbit coupling, zero-point motion or temperature.", "known_errors": "On the cases calculated so far, the main method missed its check against published measurements, most of them taken from abstracts or at second hand: a crystal's lowest limit in shear differed from the stress at an indenter's first pop-in by 38% (1.9 GPa) at the median of 22 crystals, and was the higher in 12, and the order was right in 83% of the pairs whose measurements differ by over 30%. In a sample of cases, a finer k-mesh with less smearing moved most peaks by under 1%, but several metals' by up to 7%. Where a curve pauses, the mesh can also decide whether that pause counts as the first peak, and so change the value severalfold. Single points in a second code, our DFT code, on the same structures gave most peak stresses within 2%, and all over 1 GPa within 6%. A metal's first slope is less certain than its peak. ", "doubts": ["Some of these results are doubtful; see the notes after them."], "peak_stress_GPa": {"r2SCAN": 6.43, "PBEsol": 5.23, "RPBE": 5.45}, "agreement": "The methods span 1.2 GPa, or 21% of their mean size.", "strain_at_the_peak_percent": {"r2SCAN": 19.2, "PBEsol": 17.5, "RPBE": 17.5}, "how_the_path_ends": {"r2SCAN, PBEsol and RPBE": "The stress passes through a smooth peak."}, "earlier_instability": "Whether a distortion that the path forbids sets in earlier wasn't tested.", "peak_stress_over_modulus_under_this_load_r2SCAN": 0.122, "unstrained_crystal": {"space_group": "P6_3/mmc (194)", "conventional_cell_to_which_the_indices_refer": {"r2SCAN": {"a_ang": 2.936, "c_ang": 4.638, "gamma": 120.0}, "PBEsol": {"a_ang": 2.902, "c_ang": 4.59, "gamma": 120.0}, "RPBE": {"a_ang": 2.966, "c_ang": 4.694, "gamma": 120.0}}, "modulus_under_this_load_from_the_elastic_constants_r2SCAN_GPa": 53, "the_same_from_a_parabola_through_the_path's_first_three_points_r2SCAN_GPa": 53, "structure_r2SCAN": {"cell_ang": [[2.543, 1.468, 0.0], [-2.543, 1.468, 0.0], [0.0, 0.0, 4.638]], "atoms_ang": ["Ti -0.848 1.468 1.159", "Ti 0.848 1.468 3.478"]}}, "path_r2SCAN": {"columns": ["strain_percent", "stress_GPa", "energy_meV_per_atom", "volume_change_percent", "strain_along_z_percent", "the_Ti–Ti_bond_that_stretches_most_ang"], "rows": ["0.0 | 0.0 | 0.0 | 0.0 | 0.0 | 2.872", "1.4 | 0.74 | 0.6 | 0.0 | 0.0 | 2.892", "3.5 | 1.82 | 3.5 | 0.0 | 0.0 | 2.922", "7.0 | 3.49 | 13.6 | -0.1 | 0.1 | 2.973", "10.5 | 4.83 | 29.3 | -0.1 | 0.2 | 3.026", "14.0 | 5.79 | 49.4 | -0.2 | 0.3 | 3.079", "17.5 | 6.36 | 72.5 | -0.3 | 0.3 | 3.138", "19.2 | 6.43 | 84.7 | -0.4 | 0.4 | 3.186", "20.1 | 6.34 | 90.7 | -0.4 | 0.4 | 3.223", "21.0 | -0.6 | 90.1 | 0.5 | 2.0 | 3.657"]}, "path_PBEsol_strain_percent_and_stress_GPa": "0.0 0.0; 1.4 0.59; 3.5 1.45; 7.0 2.78; 10.5 3.9; 14.0 4.78; 17.5 5.23; 19.2 5.18; 21.0 3.97", "path_RPBE_strain_percent_and_stress_GPa": "0.0 0.0; 1.4 0.63; 3.5 1.57; 7.0 3.01; 10.5 4.19; 14.0 5.06; 17.5 5.45; 18.4 5.4; 18.8 5.37; 19.2 5.18; 21.0 -0.53", "at_the_highest_stress_r2SCAN": {"space_group": "C2/m (12)", "stresses_xx_yy_zz_yz_xz_xy_GPa_tension_positive": [0.01, 0.0, -0.01, 0.0, 6.43, 0.0], "bonds_in_the_cell_with_their_lengths_unstrained_and_here_ang": ["1 Ti–Ti: 2.87 to 3.19", "2 Ti–Ti: 2.87 to 3.03", "2 Ti–Ti: 2.94 to 2.93", "4 Ti–Ti: 2.94 to 2.92", "2 Ti–Ti: 2.87 to 2.76", "1 Ti–Ti: 2.87 to 2.68"], "structure": {"cell_ang": [[2.533, 1.463, 0.0], [-2.533, 1.463, 0.0], [0.893, 0.0, 4.655]], "atoms_ang": ["Ti -0.649 1.463 1.171", "Ti 1.542 1.463 3.484"]}}, "notes_on_the_results": {"doubts": ["In r²SCAN this structure is unstable, or nearly so, even with no load: its lowest phonon is 0.85i THz at q = (0.667, -0.333, 0.5), and its stiffness's least eigenvalue 52 GPa. So the values are those of a crystal that may distort only as far as its cell and symmetry allow.", "Ti's strength depends on the smearing. In a test of one shear in PBEsol, raising that from 0.2 to 0.35 eV lowered the peak by 8%.", "Real hcp Ti is stable, but its calculated phonon at H is slightly imaginary. "]}, "run_times": ["r²SCAN relaxation of the crystal, in VASP (2 atoms): 612 s on 16 vCPUs (AMD EPYC).", "r²SCAN relaxations along the path, in VASP, 5 runs (2 atoms): 912 to 3,253 s each on 16 vCPUs (AMD EPYC, Intel Xeon).", "r²SCAN single point at the peak, and a trial of moments, in VASP (2 atoms): 2,190 s on 16 vCPUs (Intel Xeon).", "r²SCAN phonons and stiffness of the unstrained crystal, in VASP (36 atoms): 7,908 s on 32 vCPUs (AMD EPYC).", "PBEsol relaxation of the crystal, in VASP (2 atoms): 144 s on 16 vCPUs (AMD EPYC).", "PBEsol relaxations along the path, in VASP, 3 runs (2 atoms): 956 to 1,311 s each on 16 vCPUs (AMD EPYC).", "RPBE relaxation of the crystal, in VASP (2 atoms): 90 s on 16 vCPUs (AMD EPYC).", "RPBE relaxations along the path, in VASP, 3 runs (2 atoms): 1,328 to 1,505 s each on 16 vCPUs (AMD EPYC, Intel Xeon)."]}